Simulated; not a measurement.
{"formula": "FrRb2Au3P2", "space_group": "R-3m", "property": "orbital make-up of the electronic states", "method": {"name": "r²SCAN+rVV10, with Löwdin's projections of the states", "program": "our DFT code", "known_error": "In our tests on 61 crystals, our DFT code and VASP agreed within 0.05 eV on a centre and 1 point on a share nine times in ten, but another choice of orbitals often changes a share by 10 to 60% of itself, and typically moves a centre by 0.1 eV, or by 0.3 for an early metal's d and 0.7 for a metal's p."}, "notes": ["Our DFT code projects the states on free atoms' orbitals, made orthogonal by Löwdin's method, and our own script averages over energy, so counts and shares are approximate.", "A shell's centre is the mean energy of the middle 80% of its filled states, over all its element's atoms, and its marks are the means around their 10% and 90% points. Its count includes its share of the bonds, so a formally empty shell has one too.", "Energies are from the valence-band top, and states are counted down to −12 eV, or −17 for Rb 4p and P 3p. A shell may have gaps between its marks, so its centre is a mean and needn't be a level. Weight in a distant band can pull a mark far out, and the centre too.", "The shares of the highest filled and the lowest empty state are means over any states that are degenerate with them. Those within 0.3 eV can differ, since a flatter band nearby can outweigh that state.", "These states are calculated without spin–orbit coupling, which would split Au 5d and Rb 4p.", "The remaining notes are on the crystal's structure and ground state.", "Nearly all the compounds of Fr from which the hull is built are copies of like elements' compounds, so a missing competing phase is likelier than usual.", "The gap in r²SCAN+rVV10 is typically 20 to 30% too narrow, by our tests."], "caution": "Some of these results are doubtful; see the notes after them.", "values": {"filled_shells": {"Rb 4p": {"electrons_per_atom": 6.0, "centre_eV": -11.88, "lower_mark_eV": -12.2, "upper_mark_eV": -11.5}, "Au 5d": {"electrons_per_atom": 9.7, "centre_eV": -3.73, "lower_mark_eV": -5.2, "upper_mark_eV": -2.3}, "P 3p": {"electrons_per_atom": 4.3, "centre_eV": -2.12, "lower_mark_eV": -5.4, "upper_mark_eV": -0.3}}, "shares_within_0.3_eV_of_the_valence_band_top_percent": {"P 3p": 73, "Au 5d": 19, "the rest": 8}, "shares_within_0.3_eV_of_the_conduction_band_bottom_percent": {"P 3p": 7, "Au 5d": 1, "the rest": 92}, "shares_of_the_highest_filled_state_percent": {"P 3p": 78, "Au 5d": 17, "the rest": 5}, "shares_of_the_lowest_empty_state_percent": {"P 3p": 5, "Au 5d": 2, "the rest": 93}}, "structure": {"cell": {"a": 6.32, "c": 20.272}, "sites": [["Fr", "3a", 0, 0, 0], ["Rb", "6c", 0, 0, 0.4123], ["Au", "9d", 0.5, 0, 0.5], ["P", "6c", 0, 0, 0.2435]], "relaxed_in": "r²SCAN+rVV10", "starting_structure": "a guess, made by putting other elements into another crystal's structure, with its cell estimated from like compounds, by learned potentials and a fit to DFT's volumes"}, "ground_state": {"method": "r²SCAN+rVV10", "program": "our DFT code", "energy_above_hull_meV_per_atom": 0, "magnetic_order": "none"}, "notes_on_the_results": {"notes": ["The highest energy at which Rb 4p holds most of the states is −11.60 eV, and the next band begins 0.25 eV above that.", "The rest of the states lies in shells that aren't named, such as most elements' outer s, or in no orbital, as between the atoms. At the conduction-band bottom it is so large that the named shells are a poor description. Most metals' empty p shells aren't projected on, so their neighbours' counts and shares take in part of that weight."]}, "run_times": {"this_property": ["Our DFT code, r²SCAN+rVV10 single point with density of states (8 atoms, 5×5×5 k-mesh, 11×11×11 k-mesh for the density of states): 20 s on 16 vCPUs (Intel Xeon)."]}}